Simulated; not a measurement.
{"property": "segregation of a dopant, solute or vacancy to a planar fault", "host": "GaP", "host_structure": "zinc-blende", "fault": "antiphase boundary on (1 1 0)", "guest": "Ca on a site of Ga, at a charge of −1", "series": ["Guests on sites of Ga at the antiphase boundary on (1 1 0) in zinc-blende GaP"], "definition": "A segregation energy is that of the cell with the guest at a site, less that with it at the reference, 8.7 Å from the fault's middle. A negative one means that the fault binds the guest. The two elements change places across the boundary, so that as built like atoms bond, as many of each. As the clean fault relaxed, its two sides moved 0.4 Å sideways from the ideal structure's. The cell has a uniform background of opposite charge, and no free carriers. The record is for this charge alone, which needn't be the stable one.", "method": "r²SCAN in VASP 6.6.1, with plane waves and PAW, in a fixed periodic cell of 216 sites, in which the faults lie 17 Å apart and the guest 10.9 Å from its images. The learned potential PET-MAD, which knows no charge, relaxed 20 starts, with the guest or its neighbours pushed off each site. r²SCAN relaxed every atom, from each ideal site and from a form off it, shaken and without symmetry. It took the PAW files P, Ga and Ca_sv, and our own optimiser moved the atoms. Any Bader charges are critic2's, on VASP's grid, and any moments are within the PAW spheres. The plane waves had a cutoff of 350 eV, with Gaussian smearing of 0.01 eV, and energies are taken to zero width. The k-mesh was 2×2×1, shifted off Γ. Each final structure was run with and without spin, unless it had closed shells and a gap of over 0.4 eV, and the lower state kept. HSE06 and PBEsol repeated the main sites as single points on r²SCAN's structures, at 350 and 350 eV. The structures were scaled by 1.001 for PBEsol, which brings the pure host to that functional's own volume. HSE06 began from r²SCAN's spin, at the one k-point (¼, ¼, ¼) and with a coarser grid for the orbitals, and its energies add r²SCAN's change from those to its own mesh and grid. There is no spin–orbit coupling, and no vibration or temperature. Neighbours are listed out to 2.89 Å, or to 1.22 times the nearest one's distance if that is more. The clean fault's and the perfect crystal's values are from smaller cells, with their own meshes and cutoffs. VASP's warning BRMIX is harmless where it comes from starting a charged cell with neutral atoms' densities.", "known_errors": "No segregation energy has been checked against a measurement. Wider or longer cells moved ten guests' energies by 0.003 eV (3%) on average, and at most by 0.019. A search with about three times the starts, and harder shakes, changed one of 32 cases drawn at random by over 0.01 eV: an interstitial H, by 0.08. None of those guests had a lone pair. Any checks and tests that are quoted were made in another program, our DFT code, on like cells. On 33 cases in semiconductors, the two programs' segregation energies differed on average by 0.005 eV (2%) in r²SCAN and 0.004 (2%) in HSE06, and at most by 0.04 of 1.5 eV.", "doubts": ["Some of these results are doubtful; see the notes after them."], "segregation_energy_on_the_site_nearest_the_fault's_middle_eV": {"r2SCAN": 0.374, "HSE06": 0.464, "PBEsol": 0.074}, "agreement": "The methods agree on the sign. They span 0.39, or 128% of their mean size.", "lowest_site_near_the_fault": {"height_ang": -2.88, "segregation_energy_eV": {"r2SCAN": -0.354, "HSE06": -0.34, "PBEsol": -0.344}}, "sites": [{"height_ang": -0.92, "segregation_energy_eV": {"r2SCAN": 0.374, "HSE06": 0.464, "PBEsol": 0.074}, "r2SCAN": {"without_the_guest": {"neighbours_ang": "1 P at 2.362, 2 P at 2.398, 1 Ga at 2.407"}, "neighbours_ang": "1 P at 2.800, 2 P at 2.829, 1 P at 3.058, 1 Ga at 3.088, 2 P at 3.292", "move_off_the_site_ang": 0.94, "bader_charge_e": 1.5, "gap_on_a_mesh_that_misses_the_band_edges_eV": 0.95}}, {"height_ang": -2.88, "segregation_energy_eV": {"r2SCAN": -0.354, "HSE06": -0.34, "PBEsol": -0.344}, "r2SCAN": {"without_the_guest": {"neighbours_ang": "2 P at 2.364, 1 P at 2.380, 1 P at 2.406"}, "neighbours_ang": "2 P at 2.669, 1 P at 2.675, 1 P at 2.683", "move_off_the_site_ang": 0.18, "bader_charge_e": 1.4, "gap_on_a_mesh_that_misses_the_band_edges_eV": 1.34}}, {"height_ang": -4.86, "segregation_energy_eV": {"r2SCAN": 0.026}, "r2SCAN": {"without_the_guest": {"neighbours_ang": "1 P at 2.353, 1 P at 2.359, 2 P at 2.367"}, "neighbours_ang": "2 P at 2.651, 2 P at 2.655", "move_off_the_site_ang": 0.05, "bader_charge_e": 1.4, "gap_on_a_mesh_that_misses_the_band_edges_eV": 1.4}}, {"height_ang": -6.76, "segregation_energy_eV": {"r2SCAN": -0.199}, "r2SCAN": {"without_the_guest": {"neighbours_ang": "2 P at 2.367, 2 P at 2.375"}, "neighbours_ang": "4 P at 2.671", "move_off_the_site_ang": 0.19, "bader_charge_e": 1.4, "gap_on_a_mesh_that_misses_the_band_edges_eV": 1.55}}, {"height_ang": 8.7, "role": "the reference", "stands_at_eV": 0.0, "r2SCAN": {"without_the_guest": {"neighbours_ang": "2 P at 2.361, 2 P at 2.368"}, "neighbours_ang": "4 P at 2.654", "move_off_the_site_ang": 0.05, "bader_charge_e": 1.4, "gap_on_a_mesh_that_misses_the_band_edges_eV": 1.61}}], "clean_fault_r2SCAN": {"energy_mJ_per_m2": 569, "expansion_along_the_normal_ang": 0.016, "volume_for_each_site_ang3": 20.44}, "perfect_crystal_r2SCAN": {"space_group": "F-43m (216)", "unstrained_cell_to_which_the_indices_refer": {"a_ang": 5.466, "b_ang": 5.466, "c_ang": 5.466, "alpha": 90.0, "beta": 90.0, "gamma": 90.0}, "bulk_modulus_at_fixed_shape_and_sites_GPa": 91, "unstrained_gap_on_its_own_denser_mesh_eV": 1.9}, "structures_r2SCAN": {"about": "The atoms are those nearest the guest, in Å from it, with z along the fault's normal.", "cell_ang": [[0.0, 10.933, 0.0], [-11.596, 0.0, 0.0], [0.0, 0.0, 34.819]], "at_a_height_of_-0.92_ang": ["Ca 0.000 0.000 0.000", "P 0.002 -0.717 -2.707", "P -1.907 1.941 -0.771", "P 1.909 1.940 -0.771", "P 0.002 0.378 3.034", "Ga 0.002 -2.008 2.346", "P -2.004 -2.413 0.998", "P 2.007 -2.413 0.998", "P -1.971 3.103 1.100", "P 1.974 3.103 1.099", "Ga -1.903 -2.065 -2.792", "Ga 1.906 -2.065 -2.792", "Ga -1.965 1.681 3.026", "Ga 1.968 1.681 3.026", "Ga -3.862 0.608 -0.790", "Ga 3.864 0.608 -0.790", "P -1.954 -3.531 -0.892", "P 1.958 -3.531 -0.893", "Ga -3.907 -0.961 1.033", "Ga 3.910 -0.961 1.033"], "at_the_reference": ["Ca 0.000 0.000 0.000", "P 0.011 1.504 -2.186", "P 0.011 1.505 2.185", "P -2.112 -1.606 -0.002", "P 2.122 -1.598 -0.001", "Ga -3.862 -0.088 -0.001", "Ga 3.878 -0.087 -0.001", "Ga -1.939 2.737 2.001", "Ga -1.939 2.737 -2.003", "Ga 0.010 -0.029 3.914", "Ga 0.010 -0.029 -3.916", "Ga 1.960 2.738 2.001", "Ga 1.960 2.737 -2.003", "Ga -1.965 -2.844 1.956", "Ga -1.965 -2.844 -1.959", "Ga 1.983 -2.842 1.954", "Ga 1.983 -2.842 -1.957"]}, "notes_on_the_results": {"doubts": ["The two farthest sites differ by 0.199 eV, or 53% of the largest energy near the fault, so the reference is that uncertain."]}, "run_times": ["r²SCAN relaxation of the perfect crystal, in VASP (2 atoms): 101 s on 16 vCPUs (AMD EPYC).", "a search of a boundary's structures on the learned potential PET-MAD (36 atoms): 53 s on 16 vCPUs (AMD EPYC).", "r²SCAN relaxation of a fault, with single points of it and of the perfect crystal, in VASP (36 atoms): 2,203 s on 32 vCPUs (AMD EPYC).", "a search of a guest's sites and forms on the learned potential PET-MAD (216 atoms): 163 s on 16 vCPUs (AMD EPYC).", "r²SCAN runs of the wide cell without a guest, in VASP, 2 runs (216 atoms): 649 to 2,933 s each on 32 vCPUs (AMD EPYC).", "r²SCAN relaxation and single point of a guest at one site, in VASP, 10 runs (216 atoms): 2,056 to 6,074 s each on 32 vCPUs (AMD EPYC, Intel Xeon).", "HSE06 single points on r²SCAN's structures, in VASP, 3 runs (216 atoms): 2,420 to 2,747 s each on 32 vCPUs (AMD EPYC).", "PBEsol search for the perfect crystal's volume, in VASP (2 atoms): 11 s on 16 vCPUs (AMD EPYC).", "PBEsol single points on r²SCAN's structures, in VASP, 3 runs (216 atoms): 257 to 392 s each on 32 vCPUs (AMD EPYC, Intel Xeon)."]}